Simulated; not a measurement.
{"subject": "Diffusion of B along the coincidence interface of Mo(110) with β-Si3N4(0001)", "series": ["Solutes and the host's own atoms diffusing along the coincidence interface of Mo(110) with β-Si3N4(0001), in which the moving element changes", "Diffusion of B along interfaces of Mo (bcc), in which the liner or cap changes"], "method": "Plane-wave PAW r²SCAN, at a cutoff of 510 eV, with no spin–orbit coupling, zero-point energy, tunnelling or entropy. The periodic cell has 202 sites and one defect, 7.7 Å from its images. Its size is fixed, as are the atoms at its second interface, 13.0 Å away through the Mo and 12.1 Å on the other side. The perfect crystal's cell has 128 sites, and meshes that are about as dense. A learned potential proposed the defect's forms and the hops between them, some of several atoms at once, from 4.5 Å into the Mo, where heights are negative, to 1.0 Å beyond the interface. The guest wasn't tried on the sites of the Si3N4 or inside that, where it may lie lower. An optimiser of ours then relaxed on r²SCAN's forces the forms that might be lowest, and the forms and saddles of the lowest routes, aiming at 0.03 eV/Å, on 3 k-points and with a Gaussian smearing of 0.25 eV. Those runs had no spin. For some lesser hop it found only a path that stays under the route's top, and no saddle. Hops in which atoms pass from site to site in a ring round the cell were left out. Each relaxed hop was traced from end to end, in steps that move no atom by more than about 1 Å, so a short one may have no points but its ends and its top. No frequencies were calculated. Each energy is a single point on 24 k-points, with a search for lower electronic states, extrapolated from a smearing of 0.15 eV. There the program solves a few k-points and interpolates to the rest, and the search's trials take a coarser mesh. The other methods are such single points on r²SCAN's deciding structures, on 24 k-points, scaled to their own volume of Mo: PBEsol (480 eV, lengths × 0.9932) and RPBE (480 eV, lengths × 1.008). Lengths, charges and moments are r²SCAN's. A route is a chain of hops that carries B on without end, at least partly along the named direction, and its migration barrier is its highest point over that defect's lowest form. Each activation energy counts from the lowest state in its own cell, so where the interface binds the mover it can have a higher one than the crystal and still carry more. An activation energy adds the cost of forming that defect from the lowest state of B in the same cell, with the host's atoms taken from or given to the perfect crystal. B was made to travel only as an interstitial.", "known_errors": "In random cases without a gap, a second search, twice as hard and on another potential, changed the easiest direction's value by 0.03 eV on average (2% of the mean value), and by over 0.1 eV in 4 of 32, and the other direction's by 0.02 eV on average (1% of the mean value), and by over 0.1 eV in 3 of 32. In tests, mostly of metals' grain boundaries, a new search in a cell of about twice the area changed the easiest direction's value by 0.15 eV on average (8% of the mean value), and by over 0.1 eV in 7 of 12, and the other direction's by 0.13 eV on average (6% of the mean value), and by over 0.1 eV in 3 of 11. One ordered boundary or interface at 0 K isn't a real one, which is more disordered and has many routes.", "lab_check": "This sort missed its lab check, of activation energies along wires' interfaces. Differences between liners or caps were off by 0.39 eV, or 128% of their measured size. Real liners and caps are often amorphous, and ours are crystals.", "clean_interface": {"method": "r²SCAN", "surface_cells_of_wire_and_partner": [15, 2], "angle_between_their_shortest_lattice_vectors_deg": 19.5, "wire_strain_percent": 0, "partner_principal_strains_percent": [3.6, 1.5], "wire_thickness_A": 13.0, "partner_thickness_A": 12.1, "wire_atoms_in_a_full_layer": 15, "wire_atoms_added_at_the_interface": 0, "wires_outer_layers": [{"atoms": 15, "spacing_from_the_partners_first_layer_A": 1.93}], "pairs_across_the_interface": {"Mo-N": {"shortest_A": 2.11, "within_2.7_A": {"pairs_per_nm2": 15.2, "mean_A": 2.3}}, "Mo-Si": {"shortest_A": 2.39, "within_3.18_A": {"pairs_per_nm2": 18.0, "mean_A": 2.68}}}, "work_of_parting_one_layer_within_the_wire_J_m2": 5.85, "found_by": "learned potentials' searches over translations and the number of the wire's atoms, with the lowest forms relaxed in r²SCAN. The orientation and termination were chosen, and the interface was kept sharp."}, "doubts": ["Some of these results are doubtful; see the notes after them."], "in_the_perfect_crystal": [{"defect": "B on a site", "searched": {"PET-MAD": {"starts": 5, "forms": 1}, "r²SCAN": {"forms": 1}}, "forms": [{"form": "A", "B": {"neighbours_A": {"Mo": [2.45, 2.46, 2.46, 2.47, 2.63]}, "next_atom_beyond_those_A": 3.0, "Voronoi_volume_A3": 14.9, "from_the_nearest_Mo_site_A": 0.48, "Bader_charge_e": -0.77}, "over_the_lowest_form_eV": {"r²SCAN": 0.0}}], "lowest_form_over_the_lowest_state_of_B_here_eV": {"r²SCAN": 0.35, "PBEsol": 0.19, "RPBE": 0.39}}, {"defect": "B as an interstitial", "searched": {"PET-MAD": {"starts": 18, "forms": 2, "paths": 10}, "r²SCAN": {"forms": 1, "paths": 1}}, "forms": [{"form": "A", "B": {"neighbours_A": {"Mo": [1.98, 1.98, 2.2, 2.2, 2.21, 2.21]}, "next_atom_beyond_those_A": 3.53, "Voronoi_volume_A3": 9.6, "Bader_charge_e": -1.09}, "over_the_lowest_form_eV": {"r²SCAN": 0.0}}], "lowest_form_over_the_lowest_state_of_B_here_eV": {"r²SCAN": 0.0, "PBEsol": 0.0, "RPBE": 0.0}, "main_hops": [{"hop": 1, "between_forms": ["A", "A"], "atoms_that_move_A": [["B", 1.58]], "B_at_the_top": {"neighbours_A": {"Mo": [2.04, 2.04, 2.04, 2.04]}, "next_atom_beyond_those_A": 2.77, "Voronoi_volume_A3": 10.5, "Bader_charge_e": -0.88}, "top_over_its_two_ends_eV": {"r²SCAN": [1.28, 1.28]}, "top_over_the_lowest_form_eV": {"r²SCAN": 1.28}}], "lowest_route_in_any_direction": {"hops_in_a_repeat": 2, "repeat_A": 3.15, "highest_hop": 1, "migration_barrier_eV": {"r²SCAN": 1.28, "PBEsol": 1.24, "RPBE": 1.2}}}], "at_the_interface": [{"defect": "B on a site", "searched": {"PET-MAD": {"starts": 46, "forms": 30}, "r²SCAN": {"forms": 2}}, "forms": [{"form": "A", "B": {"height_A": -1.14, "neighbours_A": {"Si": [2.13], "Mo": [2.33, 2.4, 2.61, 2.61, 2.74, 2.76]}, "next_atom_beyond_those_A": 2.83, "Voronoi_volume_A3": 13.8, "from_the_nearest_Mo_site_A": 0.49, "Bader_charge_e": -1.2}, "over_the_lowest_form_eV": {"r²SCAN": 0.0}}, {"form": "B", "B": {"height_A": -1.67, "neighbours_A": {"Mo": [2.19, 2.24, 2.25, 2.28, 2.4]}, "next_atom_beyond_those_A": 3.12, "Voronoi_volume_A3": 15.4, "from_the_nearest_Mo_site_A": 0.94, "Bader_charge_e": -0.84}, "over_the_lowest_form_eV": {"r²SCAN": 0.01}}]}, {"defect": "B as an interstitial", "searched": {"PET-MAD": {"starts": 224, "forms": 106, "paths": 1525}, "r²SCAN": {"forms": 51, "paths": 32, "further_tops_looked_at": 23}}, "forms": [{"form": "A", "B": {"height_A": -1.81, "neighbours_A": {"Mo": [2.04, 2.09, 2.2, 2.2, 2.21, 2.25]}, "next_atom_beyond_those_A": 3.03, "Voronoi_volume_A3": 10.3, "Bader_charge_e": -1.09}, "atoms_between_sites": ["B", "Si"], "host_atoms_well_off_their_sites": 1, "over_the_lowest_form_eV": {"r²SCAN": 0.0}}, {"form": "B", "B": {"height_A": -1.82, "neighbours_A": {"Mo": [2.07, 2.13, 2.16, 2.2, 2.21, 2.27]}, "next_atom_beyond_those_A": 3.27, "Voronoi_volume_A3": 10.5, "Bader_charge_e": -1.07}, "atoms_between_sites": ["B", "Mo"], "host_atoms_well_off_their_sites": 1, "over_the_lowest_form_eV": {"r²SCAN": 0.08}}, {"form": "C", "B": {"height_A": 0.4, "neighbours_A": {"N": [1.47]}, "next_atom_beyond_those_A": 2.15, "Voronoi_volume_A3": 12.2, "Bader_charge_e": 0.31}, "over_the_lowest_form_eV": {"r²SCAN": 0.74}}, {"form": "D", "B": {"height_A": -2.0, "neighbours_A": {"Mo": [2.0, 2.06, 2.13, 2.17, 2.19, 2.22]}, "next_atom_beyond_those_A": 3.18, "Voronoi_volume_A3": 9.7, "Bader_charge_e": -1.02}, "atoms_between_sites": ["B", "Si"], "host_atoms_well_off_their_sites": 1, "over_the_lowest_form_eV": {"r²SCAN": 0.9}}, {"form": "E", "B": {"height_A": 0.22, "neighbours_A": {"N": [1.38]}, "next_atom_beyond_those_A": 2.04, "Voronoi_volume_A3": 12.2, "Bader_charge_e": 0.41}, "over_the_lowest_form_eV": {"r²SCAN": 0.91}}, {"form": "F", "B": {"height_A": -1.98, "neighbours_A": {"Mo": [2.0, 2.06, 2.14, 2.17, 2.21, 2.21]}, "next_atom_beyond_those_A": 3.15, "Voronoi_volume_A3": 9.7, "Bader_charge_e": -1.01}, "atoms_between_sites": ["B", "Si"], "host_atoms_well_off_their_sites": 1, "over_the_lowest_form_eV": {"r²SCAN": 0.97}}, {"form": "G", "B": {"height_A": 0.3, "neighbours_A": {"N": [1.53]}, "next_atom_beyond_those_A": 2.12, "Voronoi_volume_A3": 12.0, "Bader_charge_e": 0.06}, "over_the_lowest_form_eV": {"r²SCAN": 0.97}}, {"form": "H", "B": {"height_A": 0.49, "neighbours_A": {"N": [1.56]}, "next_atom_beyond_those_A": 2.1, "Voronoi_volume_A3": 10.5, "Bader_charge_e": 0.2}, "atoms_between_sites": ["B", "Si"], "host_atoms_well_off_their_sites": 1, "over_the_lowest_form_eV": {"r²SCAN": 0.97}}, {"form": "I", "B": {"height_A": 0.46, "neighbours_A": {"N": [1.58]}, "next_atom_beyond_those_A": 2.12, "Voronoi_volume_A3": 10.6, "Bader_charge_e": 0.1}, "over_the_lowest_form_eV": {"r²SCAN": 1.01}}, {"form": "J", "B": {"height_A": 0.36, "neighbours_A": {"N": [1.52]}, "next_atom_beyond_those_A": 2.13, "Voronoi_volume_A3": 12.2, "Bader_charge_e": 0.08}, "atoms_between_sites": ["B", "Si"], "host_atoms_well_off_their_sites": 1, "over_the_lowest_form_eV": {"r²SCAN": 1.1}}, {"form": "K", "B": {"height_A": -1.92, "neighbours_A": {"Mo": [2.02, 2.06, 2.15, 2.18, 2.23, 2.29]}, "next_atom_beyond_those_A": 3.27, "Voronoi_volume_A3": 10.1, "Bader_charge_e": -1.09}, "atoms_between_sites": ["B", "Mo", "Si"], "host_atoms_well_off_their_sites": 1, "over_the_lowest_form_eV": {"r²SCAN": 1.27}}, {"form": "L", "B": {"height_A": -1.94, "neighbours_A": {"Mo": [1.99, 2.01, 2.18, 2.24, 2.24, 2.25]}, "next_atom_beyond_those_A": 3.44, "Voronoi_volume_A3": 9.9, "Bader_charge_e": -1.13}, "atoms_between_sites": ["B", "Si"], "host_atoms_well_off_their_sites": 1, "over_the_lowest_form_eV": {"r²SCAN": 1.29}}, {"form": "M", "B": {"height_A": 0.5, "neighbours_A": {"N": [1.41]}, "next_atom_beyond_those_A": 2.13, "Voronoi_volume_A3": 11.5, "Bader_charge_e": 0.4}, "atoms_between_sites": ["B", "Si"], "host_atoms_well_off_their_sites": 1, "over_the_lowest_form_eV": {"r²SCAN": 1.39}}, {"form": "N", "B": {"height_A": 0.62, "neighbours_A": {"N": [1.45, 1.5]}, "next_atom_beyond_those_A": 2.16, "Voronoi_volume_A3": 10.3, "Bader_charge_e": 1.35}, "atoms_between_sites": ["B", "N", "N", "Si"], "host_atoms_well_off_their_sites": 3, "over_the_lowest_form_eV": {"r²SCAN": 1.43}}, {"form": "O", "B": {"height_A": 0.67, "neighbours_A": {"N": [1.53, 1.71]}, "next_atom_beyond_those_A": 2.22, "Voronoi_volume_A3": 9.9, "Bader_charge_e": 0.71}, "over_the_lowest_form_eV": {"r²SCAN": 1.43}}, {"form": "P", "B": {"height_A": -1.04, "neighbours_A": {"Mo": [2.0, 2.04, 2.12, 2.14, 2.22], "N": [2.5]}, "next_atom_beyond_those_A": 3.39, "Voronoi_volume_A3": 10.7, "Bader_charge_e": -0.85}, "atoms_between_sites": ["B", "Si"], "host_atoms_well_off_their_sites": 1, "over_the_lowest_form_eV": {"r²SCAN": 1.46}}, {"form": "Q", "B": {"height_A": -2.08, "neighbours_A": {"Mo": [1.95, 2.03, 2.15, 2.17, 2.19, 2.21]}, "next_atom_beyond_those_A": 3.14, "Voronoi_volume_A3": 9.5, "Bader_charge_e": -1.01}, "atoms_between_sites": ["B", "Si"], "host_atoms_well_off_their_sites": 1, "over_the_lowest_form_eV": {"r²SCAN": 1.6}}], "main_hops": [{"hop": 1, "between_forms": ["E", "O"], "atoms_that_move_A": [["B", 1.61]], "B_at_the_top": {"height_A": 0.56, "neighbours_A": {"N": [1.46]}, "next_atom_beyond_those_A": 2.04, "Voronoi_volume_A3": 10.4, "Bader_charge_e": 0.57}, "top_over_its_two_ends_eV": {"r²SCAN": [0.58, 0.06]}, "top_over_the_lowest_form_eV": {"r²SCAN": 1.49}}, {"hop": 2, "between_forms": ["I", "O"], "atoms_that_move_A": [["B", 1.0]], "B_at_the_top": {"height_A": 0.59, "neighbours_A": {"N": [1.59]}, "next_atom_beyond_those_A": 1.95, "Voronoi_volume_A3": 10.2, "Bader_charge_e": 0.36}, "top_over_its_two_ends_eV": {"r²SCAN": [0.64, 0.22]}, "top_over_the_lowest_form_eV": {"r²SCAN": 1.65}}, {"hop": 3, "between_forms": ["C", "G"], "atoms_that_move_A": [["B", 1.91]], "B_at_the_top": {"height_A": 0.25, "neighbours_A": {"Mo": [2.03, 2.07, 2.43], "Si": [2.25, 2.46], "N": [2.44]}, "next_atom_beyond_those_A": 2.94, "Voronoi_volume_A3": 13.5, "Bader_charge_e": -0.6}, "top_over_its_two_ends_eV": {"r²SCAN": [1.01, 0.78]}, "top_over_the_lowest_form_eV": {"r²SCAN": 1.75}}, {"hop": 4, "between_forms": ["J", "H"], "atoms_that_move_A": [["B", 3.01]], "B_at_the_top": {"height_A": 0.28, "neighbours_A": {"N": [1.5]}, "next_atom_beyond_those_A": 2.03, "Voronoi_volume_A3": 10.9, "Bader_charge_e": 0.18}, "top_over_its_two_ends_eV": {"r²SCAN": [0.87, 0.99]}, "top_over_the_lowest_form_eV": {"r²SCAN": 1.97}}, {"hop": 5, "between_forms": ["K", "F"], "atoms_that_move_A": [["B", 1.51]], "B_at_the_top": {"height_A": -1.8, "neighbours_A": {"Mo": [2.06, 2.08, 2.11, 2.15, 2.42, 2.54]}, "next_atom_beyond_those_A": 2.89, "Voronoi_volume_A3": 10.7, "Bader_charge_e": -0.85}, "top_over_its_two_ends_eV": {"r²SCAN": [0.79, 1.09]}, "top_over_the_lowest_form_eV": {"r²SCAN": 2.06}}, {"hop": 6, "between_forms": ["P", "L"], "atoms_that_move_A": [["B", 1.34]], "B_at_the_top": {"height_A": -1.48, "neighbours_A": {"Mo": [2.03, 2.07, 2.07, 2.08]}, "next_atom_beyond_those_A": 2.69, "Voronoi_volume_A3": 11.2, "Bader_charge_e": -0.89}, "top_over_its_two_ends_eV": {"r²SCAN": [0.71, 0.89]}, "top_over_the_lowest_form_eV": {"r²SCAN": 2.17}}, {"hop": 7, "between_forms": ["M", "N"], "atoms_that_move_A": [["N", 1.03]], "N_at_the_top": {"height_A": 0.75, "neighbours_A": {"Si": [1.76], "B": [2.01], "Mo": [2.15, 2.23]}, "next_atom_beyond_those_A": 2.73, "Voronoi_volume_A3": 12.6, "Bader_charge_e": -1.73}, "top_over_its_two_ends_eV": {"r²SCAN": [0.84, 0.8]}, "top_over_the_lowest_form_eV": {"r²SCAN": 2.23}}, {"hop": 8, "between_forms": ["D", "Q"], "atoms_that_move_A": [["B", 1.59]], "B_at_the_top": {"height_A": -1.97, "neighbours_A": {"Mo": [2.02, 2.06, 2.09, 2.12]}, "next_atom_beyond_those_A": 2.43, "Voronoi_volume_A3": 10.3, "Bader_charge_e": -0.84}, "top_over_its_two_ends_eV": {"r²SCAN": [1.35, 0.65]}, "top_over_the_lowest_form_eV": {"r²SCAN": 2.25}}], "lowest_route_along_[-111]": {"hops_in_a_repeat": 21, "repeat_A": {"[-111]": 13.64, "[1-12]": 0.0}, "highest_hop": 8, "migration_barrier_eV": {"r²SCAN": 2.25, "PBEsol": 2.26, "RPBE": 2.09}}, "lowest_route_along_[1-12]": {"hops_in_a_repeat": 7, "repeat_A": {"[-111]": 0.0, "[1-12]": 7.72}, "highest_hop": 4, "migration_barrier_eV": {"r²SCAN": 1.97, "PBEsol": 1.78, "RPBE": 1.8}}}], "no_result": "These searches give no activation energy along the interface, since its energies there include the clean cell's own gain.", "notes_on_the_results": {"doubts": ["For B as an interstitial, at the interface: its lowest form also has Si of the clean cell over 0.7 Å from any site, as when the guest pushes an atom aside or takes its place, or the other material flexes. The relaxed hops of its routes don't pass that form, so its barriers assume equilibrium between the forms, and leaving it may take more."]}, "run_times": ["search for forms and paths on the learned potential PET-MAD, 19 runs (128 to 203 atoms): 3 to 4,260 s each on 8 vCPUs (AMD EPYC, Intel Xeon).", "search for forms and paths on the learned potential PET-MAD (203 atoms): 13,755 s on 16 vCPUs (AMD EPYC).", "r²SCAN relaxations of forms, paths and saddles in the DFT code, 97 runs (128 to 203 atoms): 472 to 4,308 s each on 8 vCPUs (AMD EPYC, AMD EPYC 9755, Intel Xeon, Intel Xeon 6975P-C).", "r²SCAN single point, with a search for lower electronic states, in the DFT code, 30 runs (128 to 203 atoms): 34 to 60 s each on one H100.", "PBEsol stresses of the perfect crystal, for its lattice, in the DFT code (1 atoms): 5 s on 16 vCPUs (AMD EPYC).", "PBEsol single point, with a search for lower electronic states, in the DFT code, 9 runs (128 to 203 atoms): 25 to 32 s each on one H100.", "RPBE stresses of the perfect crystal, for its lattice, in the DFT code (1 atoms): 4 s on 16 vCPUs (AMD EPYC).", "RPBE single point, with a search for lower electronic states, in the DFT code, 9 runs (128 to 203 atoms): 18 to 42 s each on one H100.", "r²SCAN single point, with a search for lower electronic states, in the DFT code (202 atoms): 45 s on one H200.", "PBEsol single point, with a search for lower electronic states, in the DFT code (202 atoms): 24 s on one H200.", "RPBE single point, with a search for lower electronic states, in the DFT code (202 atoms): 27 s on one H200.", "r²SCAN single point, with a search for lower electronic states, in the DFT code (128 atoms): 387 s on 16 vCPUs (AMD EPYC).", "PBEsol single point, with a search for lower electronic states, in the DFT code (128 atoms): 217 s on 16 vCPUs (AMD EPYC).", "RPBE single point, with a search for lower electronic states, in the DFT code (128 atoms): 160 s on 16 vCPUs (AMD EPYC)."]}